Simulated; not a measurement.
{"property": "how strain changes a point defect's energies", "host": "bixbyite Y2O3", "formula": "Y2O3", "defect": "vanadium on a site of Y", "symbol": "V_Y", "method": "Plane-wave PAW DFT, in a supercell of 160 sites with one k-point away from Γ, Gaussian smearing of 0.01 eV and no symmetry, at 0 K and without vibrations, dispersion or spin–orbit coupling. Each charge starts from its own lowest site, structure and spin, which a search of many sites, rebonded shapes and random moves had found in r²SCAN and HSE06, without strain. HSE06 relaxed the atoms to 0.005 eV/Å without strain, and to 0.01 at each strain of the series. DD-r²SCAN and r²SCAN each moved the atoms again, without strain. Each method has its own lattice and elastic constants, and its cutoff's middle is 510 eV in HSE06, 570 eV in DD-r²SCAN and 570 eV in r²SCAN. DD-r²SCAN is a dielectric-dependent global hybrid on r²SCAN, whose 26.7% of exact exchange is the inverse of r²SCAN's optical permittivity. Each relaxed cell was searched for lower electronic states, with an open shell's net spin held. A strained one starts from the unstrained structure and magnetic order, so another form may come lower under strain. Dipoles come from the stress less the perfect supercell's, averaged over the defect's own symmetry. Charged formation energies have Kumagai and Oba's correction, with r²SCAN's static permittivity and its slope in the strain. Their dipoles take the band edge's own slope, in place of the program's estimated offset.", "known_error": "Against measurements, and as a share of their mean size, HSE06 missed the volumes of 12 dopants in Si, Ge, GaAs and diamond by 20% on average, the pressure shifts of 16 levels in Si, Ge, GaAs and InP by 19%, and the traceless dipoles of 6 defects in Si and diamond by 26%, with every clear sign right. Most of those levels' shifts are largely the band's own. No other host was checked, and so no oxide or nitride.", "definitions": "Strain and stress are positive in tension. The conventional cell's a lies along x and its b in the plane of x and y, and tensors are listed as xx, yy, zz, yz, xz and xy. The elastic dipole is minus the formation energy's slope in the strain, with the atoms' chemical potentials fixed. The relaxation volume is that energy's slope in the pressure, where 1 Å³ is 6.24 meV/GPa. It's the crystal's change of volume at a fixed number of sites. An atom's listed neighbours are only its nearest, and may leave out bonds that are over about a tenth longer. A charged defect's values depend on where its electrons go, and have the Fermi level tied to the valence band's top unless they name the conduction band. Where a strain splits either edge, dipoles and slopes take its mean, while the series takes the highest valence state and the lowest conduction one. Under biaxial strain the crystal is a film on the named plane with a free face, and under uniaxial stress a bar along the named direction with free sides, both by linear elasticity. Planes or directions that are alike in HSE06 are listed apart where another method tells them apart. They may be alike only by chance. Otherwise that method's state has less symmetry, or a slight distortion was averaged away in HSE06, and then which of them is singled out is arbitrary. Slopes are for the printed orientation under each equivalent plane or direction. The series takes at each sign the one that lowers the energy most, as if the defect could turn. Each charge is oriented and turned by itself, so the difference of two charges' printed slopes needn't be a level's. The values hold only for the printed form and its copies under the host's symmetry. Any form on an unlike site or along an unlike bond wasn't strained, though it can lie close in energy and have slopes of the other sign.", "notes": ["By the search it can also take the charge +2 and +3, at which it wasn't strained.", "All the methods share a supercell and k-point that needn't have the host's symmetry. Where an unpaired electron has nearly equal orbitals to choose from, that can pick one or turn the dipole.", "At some strains the program doubted the state or energy of the charge 0 (changed_orbitals)."], "host_crystal": {"space_group": "Ia-3", "a_b_c_Å": {"HSE06": [10.587, 10.587, 10.587], "DD-r²SCAN": [10.566, 10.566, 10.566], "r²SCAN": [10.609, 10.609, 10.609]}, "volume_per_atom_Å3": {"HSE06": 14.83, "DD-r²SCAN": 14.75, "r²SCAN": 14.93}, "bulk_modulus_GPa": {"HSE06": 149, "DD-r²SCAN": 156, "r²SCAN": 149}, "elastic_constants_in_HSE06_GPa": {"C11": 226, "C12": 110, "C44": 76}, "band_gap_eV": {"HSE06": 5.69, "DD-r²SCAN": 6.87, "r²SCAN": 4.67}, "gap_under_pressure_meV_per_GPa": {"HSE06": 28.9, "DD-r²SCAN": 29.2, "r²SCAN": 27.2}, "dipole_to_add_per_unit_charge_for_the_conduction_band_in_HSE06_eV": [4.3, 4.3, 4.3, 0.0, 0.0, 0.0]}, "states": [{"charge": 1, "net_spin_μB": 1, "structure_in_HSE06": {"point_group_within_0.04_Å": "2", "in_words": "One V has 4 O at 1.86 to 1.92 Å and 2 O at 2.37 to 2.38 Å, and lies on a site of Y, which in the perfect crystal has 6 neighbours at a mean 2.28 Å. The host's other largest moves are O by 0.45 Å and O by 0.45 Å. The largest moments, in μB, are 0.96 on V.", "nearest_atoms_Å": ["V 0.00 0.00 0.00", "O -0.61 1.31 1.18", "O -0.61 -1.31 -1.18", "O 1.35 -1.01 0.93", "O 1.35 1.01 -0.93", "O -1.35 1.29 -1.47", "O -1.35 -1.28 1.47"]}, "Bader_charges_and_volumes_in_HSE06": "V +2.24 e and 7.8 Å³; the perfect host's O -1.49 e and 16.2 Å³; the perfect host's Y +2.23 e and 12.8 Å³", "elastic_dipole_eV": {"HSE06": [-14.5, -12.9, -12.6, 0.1, 0.0, 0.0], "DD-r²SCAN": [-15.8, -14.2, -13.9, 0.3, 0.0, 0.0], "r²SCAN": [-14.5, -12.9, -12.7, 0.3, 0.0, 0.0]}, "relaxation_volume_Å3": {"HSE06": -14.3, "DD-r²SCAN": -15.0, "r²SCAN": -14.4}, "relaxation_volume_with_the_Fermi_level_at_the_conduction_band_Å3": {"HSE06": -9.7, "DD-r²SCAN": -10.4, "r²SCAN": -10.1}, "slopes_of_the_formation_energy": {"meV_per_%_of_biaxial_strain": {"(0 0 1)": {"HSE06": 150, "DD-r²SCAN": 161, "r²SCAN": 147}, "(0 1 0)": {"HSE06": 145, "DD-r²SCAN": 156, "r²SCAN": 142}, "(1 0 0)": {"HSE06": 113, "DD-r²SCAN": 123, "r²SCAN": 111}}, "meV_per_%_of_strain_under_uniaxial_stress": {"[1 1 0], [1 -1 0]": {"HSE06": 60, "DD-r²SCAN": 65, "r²SCAN": 59}, "[1 0 -1], [1 0 1]": {"HSE06": 58, "DD-r²SCAN": 63, "r²SCAN": 57}, "[0 1 -1]": {"HSE06": 47, "DD-r²SCAN": 54, "r²SCAN": 48}, "[0 1 1]": {"HSE06": 44, "DD-r²SCAN": 46, "r²SCAN": 41}}}}, {"charge": 0, "net_spin_μB": 2, "structure_in_HSE06": {"point_group_within_0.04_Å": "-3", "in_words": "One V has 6 O at 2.11 to 2.13 Å, and lies on a site of Y, which in the perfect crystal has 6 neighbours at a mean 2.28 Å. The largest moments, in μB, are 1.84 on V.", "nearest_atoms_Å": ["V 0.00 0.00 0.00", "O -0.91 -1.31 -1.38", "O 0.91 1.31 1.38", "O 1.38 0.91 -1.31", "O -1.38 -0.91 1.31", "O -1.32 1.40 -0.92", "O 1.32 -1.40 0.92"]}, "Bader_charges_and_volumes_in_HSE06": "V +2.00 e and 8.8 Å³", "elastic_dipole_eV": {"HSE06": [-11.3, -11.3, -11.3, 1.0, -1.0, -1.0], "DD-r²SCAN": [-12.0, -12.0, -12.0, 1.0, -1.0, -1.0], "r²SCAN": [-11.4, -12.2, -10.7, 0.4, -0.6, -1.9]}, "relaxation_volume_Å3": {"HSE06": -12.2, "DD-r²SCAN": -12.3, "r²SCAN": -12.3}, "slopes_of_the_formation_energy": {"meV_per_%_of_biaxial_strain": {"(0 0 1)": {"HSE06": 116, "DD-r²SCAN": 120, "r²SCAN": 128}, "(0 1 0)": {"HSE06": 116, "DD-r²SCAN": 120, "r²SCAN": 99}, "(1 0 0)": {"HSE06": 116, "DD-r²SCAN": 120, "r²SCAN": 114}}, "meV_per_%_of_strain_under_uniaxial_stress": {"[1 1 0]": {"HSE06": 59, "DD-r²SCAN": 60, "r²SCAN": 74}, "[1 -1 0], [1 0 -1]": {"HSE06": 34, "DD-r²SCAN": 37, "r²SCAN": 31}, "[1 0 1], [0 1 -1]": {"HSE06": 59, "DD-r²SCAN": 60, "r²SCAN": 48}, "[0 1 1]": {"HSE06": 34, "DD-r²SCAN": 37, "r²SCAN": 41}}}}, {"charge": -1, "net_spin_μB": 3, "structure_in_HSE06": {"point_group_within_0.04_Å": "-3", "in_words": "One V has 6 O at 2.26 Å, and lies on a site of Y, which in the perfect crystal has 6 neighbours at a mean 2.28 Å. The largest moments, in μB, are 2.69 on V.", "nearest_atoms_Å": ["V 0.00 0.00 0.00", "O -1.38 1.48 -1.03", "O -1.03 -1.38 -1.48", "O 1.38 -1.48 1.03", "O 1.03 1.38 1.48", "O 1.48 1.03 -1.38", "O -1.48 -1.03 1.38"]}, "Bader_charges_and_volumes_in_HSE06": "V +1.52 e and 12.1 Å³", "elastic_dipole_eV": {"HSE06": [-4.4, -4.4, -4.4, 1.0, -1.0, -1.0], "DD-r²SCAN": [-4.6, -4.6, -4.6, 1.0, -1.0, -1.0], "r²SCAN": [-5.0, -5.0, -5.0, 1.0, -1.0, -1.0]}, "relaxation_volume_Å3": {"HSE06": -4.7, "DD-r²SCAN": -4.7, "r²SCAN": -5.4}, "relaxation_volume_with_the_Fermi_level_at_the_conduction_band_Å3": {"HSE06": -9.4, "DD-r²SCAN": -9.4, "r²SCAN": -9.8}, "slopes_of_the_formation_energy": {"meV_per_%_of_biaxial_strain": {"(0 0 1), (0 1 0), (1 0 0)": {"HSE06": 45, "DD-r²SCAN": 46, "r²SCAN": 50}}, "meV_per_%_of_strain_under_uniaxial_stress": {"[1 1 0], [1 0 1], [0 1 -1]": {"HSE06": 30, "DD-r²SCAN": 31, "r²SCAN": 32}, "[1 -1 0], [1 0 -1], [0 1 1]": {"HSE06": 6, "DD-r²SCAN": 6, "r²SCAN": 8}}}}], "levels": [{"transition": "(+1/0)", "notes": ["These charges' lowest forms are different centres, on unlike sites. So this level and its shifts hold only if the defect can move from one to the other."], "above_the_valence_band_eV": {"HSE06": 2.6, "DD-r²SCAN": 2.96, "r²SCAN": 2.22}, "growth_of_its_distance_from_the_valence_band_meV_per_GPa": {"HSE06": 13, "DD-r²SCAN": 17, "r²SCAN": 13}, "growth_of_its_distance_from_the_conduction_band_meV_per_GPa": {"HSE06": 16, "DD-r²SCAN": 12, "r²SCAN": 14}}, {"transition": "(0/-1)", "above_the_valence_band_eV": {"HSE06": 4.12, "DD-r²SCAN": 4.73, "r²SCAN": 3.45}, "growth_of_its_distance_from_the_valence_band_meV_per_GPa": {"HSE06": 46, "DD-r²SCAN": 47, "r²SCAN": 43}, "growth_of_its_distance_from_the_conduction_band_meV_per_GPa": {"HSE06": -17, "DD-r²SCAN": -18, "r²SCAN": -16}}], "agreement_of_the_methods": "Each of the defect's volumes and slopes has 3 methods. Of the 26 that aren't close to zero, they agree on every sign, and their range is a median 10% of the largest size. They agree on the order of the charges' volumes.", "series_in_HSE06": {"hydrostatic_pressure": {"volume_change_%": [-1.5, 0.0, 1.5], "pressure_GPa": [2.31, 0.0, -2.16], "band_gap_eV": [5.75, 5.685, 5.621], "charge_+1": {"change_in_formation_energy_meV": [-207, 0, 189], "the_same_at_the_conduction_band_meV": [-143, 0, 125], "mean_distance_from_V_to_its_4_nearest_O_Å": [1.895, 1.893, 1.887]}, "charge_0": {"change_in_formation_energy_meV": [-174, 0, 166], "mean_distance_from_V_to_its_6_nearest_O_Å": [2.105, 2.117, 2.129]}, "charge_-1": {"change_in_formation_energy_meV": [-70, 0, 63], "mean_distance_from_V_to_its_6_nearest_O_Å": [2.246, 2.263, 2.279]}, "(+1/0)_between_different_centres_above_the_valence_band_eV": [2.637, 2.604, 2.58], "(0/-1)_above_the_valence_band_eV": [4.223, 4.119, 4.016]}, "biaxial_strain_on_(0 0 1)_unless_another_is_named": {"strain_%": [-2.0, -1.0, 0.0, 1.0, 2.0], "stress_GPa": [-4.82, -2.34, 0.0, 2.22, 4.31], "volume_change_per_unit_strain": 1.02, "band_gap_eV": [5.732, 5.714, 5.685, 5.617, 5.537], "rise_of_the_valence_top_beyond_its_mean_slope_meV": [33, 13, 0, 23, 56], "charge_+1": {"plane": ["(0 0 1)", "(0 0 1)", null, "(1 0 0)", "(1 0 0)"], "change_in_formation_energy_meV": [-290, -142, 0, 127, 246], "the_same_at_the_conduction_band_meV": [-243, -114, 0, 59, 98], "mean_distance_from_V_to_its_4_nearest_O_Å": [1.893, 1.894, 1.893, 1.886, 1.877]}, "charge_0": {"change_in_formation_energy_meV": [-258, -126, 0, 102, 195], "mean_distance_from_V_to_its_6_nearest_O_Å": [2.103, 2.11, 2.117, 2.126, 2.137]}, "charge_-1": {"change_in_formation_energy_meV": [-144, -64, 0, 18, 16], "mean_distance_from_V_to_its_6_nearest_O_Å": [2.241, 2.252, 2.263, 2.274, 2.286]}, "(+1/0)_between_different_centres_above_the_valence_band_eV": [2.636, 2.62, 2.604, 2.579, 2.553], "(0/-1)_above_the_valence_band_eV": [4.233, 4.182, 4.119, 4.035, 3.94]}, "uniaxial_stress_along_[1 1 0]_unless_another_is_named": {"strain_%": [-1.0, 0.0, 1.0], "stress_GPa": [-1.86, 0.0, 1.8], "volume_change_per_unit_strain": 0.41, "band_gap_eV": [5.696, 5.685, 5.658], "rise_of_the_valence_top_beyond_its_mean_slope_meV": [5, 0, 8], "charge_+1": {"direction": ["[1 1 0]", null, "[0 1 1]"], "change_in_formation_energy_meV": [-58, 0, 50], "the_same_at_the_conduction_band_meV": [-47, 0, 22], "mean_distance_from_V_to_its_4_nearest_O_Å": [1.893, 1.893, 1.895]}, "charge_0": {"direction": ["[1 1 0]", null, "[1 -1 0]"], "change_in_formation_energy_meV": [-70, 0, 29], "mean_distance_from_V_to_its_6_nearest_O_Å": [2.115, 2.117, 2.121]}, "charge_-1": {"direction": ["[1 1 0]", null, "[1 -1 0]"], "change_in_formation_energy_meV": [-38, 0, -4], "mean_distance_from_V_to_its_6_nearest_O_Å": [2.259, 2.263, 2.268]}, "(+1/0)_between_different_centres_above_the_valence_band_eV": [2.591, 2.604, 2.584], "(0/-1)_above_the_valence_band_eV": [4.151, 4.119, 4.085]}}, "run_times": ["HSE06 relaxation and search for lower states of the perfect supercell, in the DFT code (160 atoms): 39 s on one H200.", "HSE06 relaxation and search for lower states, in the DFT code, 3 runs (160 atoms): 55 to 89 s each on one H100.", "HSE06 relaxations and searches for lower states under strain of the perfect supercell, in the DFT code, 6 runs (160 atoms): 62 to 134 s each on one H200.", "HSE06 relaxations and searches for lower states under strain, in the DFT code, 3 runs (160 atoms): 231 to 695 s each on one H100.", "DD-r²SCAN relaxation and search for lower states of the perfect supercell, in the DFT code (160 atoms): 51 s on one H200.", "DD-r²SCAN relaxation and search for lower states, in the DFT code, 3 runs (160 atoms): 61 to 90 s each on one H100.", "r²SCAN relaxation and search for lower states of the perfect supercell, in the DFT code (160 atoms): 117 s on 16 vCPUs (AMD EPYC).", "r²SCAN relaxation and search for lower states, in the DFT code, 3 runs (160 atoms): 337 to 763 s each on 16 vCPUs (AMD EPYC 9755, Intel Xeon)."]}